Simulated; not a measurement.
{"formula": "WTe3", "space_group": "P2_1/c", "property": "band gap", "method": {"name": "HSE06, without phonons or spin–orbit coupling, but for the values that name the coupling", "program": "dft", "known_error": "In our tests on 27 semiconductors to which it gave under 1 eV, HSE06 missed the measured gap by 0.2 eV on average."}, "notes": ["HSE06's band edges were sought on its k-mesh, at points where the ground state's bands lie at or near their edges, and where its own levels pointed to a narrower gap. So a place that symmetry doesn't fix is usually taken from those bands, and is only rough.", "The change that spin–orbit coupling makes to the gap is from HSE06 made self-consistent with it.", "Coordinates of k are in the reciprocal axes of the conventional cell."], "caution": "Some of these results are doubtful; see the notes after them.", "structure": {"cell": {"a": 8.12, "b": 10.859, "c": 11.233, "beta": 116.13}, "sites": [["W", "4e", 0.0036, -0.0093, 0.1363], ["W", "4e", 0.0311, 0.7369, 0.5186], ["Te", "4e", 0.1752, 0.127, 0.7253], ["Te", "4e", 0.1771, 0.1209, 0.386], ["Te", "4e", 0.2707, 0.1014, 0.0913], ["Te", "4e", 0.2752, 0.5643, 0.0901], ["Te", "4e", 0.2822, 0.6551, 0.4412], ["Te", "4e", 0.2884, 0.6656, 0.7552]], "relaxed_in": "r²SCAN+rVV10", "starting_structure": "a guess, made by putting other elements into another crystal's structure, and relaxing or resizing it with learned potentials"}, "values": {"band_gap_eV": 0.2, "gap_type": "indirect, but nearly direct", "valence_top_at": "near k = (0.37, 0, 0.22)", "conduction_bottom_at": "near k = (0.22, 0, 0.22)", "least_direct_gap_eV": 0.21, "least_direct_gap_at": "near k = (0.3, 0, 0.22)", "band_gap_with_spin_orbit_eV": 0.22, "gap_type_with_spin_orbit": "direct, or nearly so", "least_direct_gap_with_spin_orbit_eV": 0.22}, "ground_state": {"method": "r²SCAN+rVV10", "program": "dft", "energy_above_hull_meV_per_atom": 79, "band_gap_eV": 0.0, "band_gap_with_spin_orbit_eV": 0.0, "magnetic_order": "none"}, "notes_on_the_results": {"notes": ["At their nearest, the two edges' k-points lie 0.13 Å⁻¹ apart.", "In so narrow a gap the coupling may have inverted the bands, which this calculation doesn't check."]}, "run_times": {"this_property": ["HSE06 single point with band energies, 9 runs (32 atoms): from 66 s (6 k-points, bands at 10 k-points) to 1.7 min (12 k-points, bands at 13 k-points) on 32 vCPUs (AMD EPYC), summing to 13 min.", "HSE06 single point, 3 runs (32 atoms): from 28 s (6 k-points) to 47 s (12 k-points) on 32 vCPUs (AMD EPYC), summing to 1.9 min.", "HSE06+SOC single point with band energies, 3 runs (32 atoms, 12 k-points): from 28 min (bands at 4 k-points) to 43 min (bands at 10 k-points) on 8 vCPUs, summing to 1.8 h.", "Together these used 22 vCPU-hours."]}}